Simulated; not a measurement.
{"property": "how strain changes a point defect's energies", "host": "silicon", "formula": "Si", "defect": "Al on a site of Si paired with In on a site of Si", "symbol": "Al_Si–In_Si", "method": "Plane-wave PAW DFT, in a supercell of 256 sites with one k-point away from Γ, Gaussian smearing of 0.01 eV and no symmetry, at 0 K and without vibrations, dispersion or spin–orbit coupling. Each charge starts from its own lowest site, structure and spin, which a search of many sites, rebonded shapes and random moves had found in r²SCAN and HSE06, without strain and with an older build. HSE06 relaxed the atoms to 0.005 eV/Å without strain, and to 0.01 at each strain of the series. DD-r²SCAN and r²SCAN each moved the atoms again, without strain. Each method has its own lattice and elastic constants, and its cutoff's middle is 390 eV in HSE06, 450 eV in DD-r²SCAN and 450 eV in r²SCAN. DD-r²SCAN is a dielectric-dependent global hybrid on r²SCAN, whose 8.5% of exact exchange is the inverse of r²SCAN's optical permittivity. G₀W₀ gives only the slope of the host's gap, on r²SCAN's orbitals and lattice and among 6×6×6 k-points, and warned that its gap or screening isn't converged. Each relaxed cell was searched for lower electronic states, with an open shell's net spin held. A strained one starts from the unstrained structure and magnetic order, so another form may come lower under strain. Dipoles come from the stress less the perfect supercell's, averaged over the defect's own symmetry. Charged formation energies have Kumagai and Oba's correction, with r²SCAN's static permittivity and its slope in the strain. Their dipoles take the band edge's own slope, in place of the program's estimated offset.", "known_error": "Against measurements, and as a share of their mean size, HSE06 missed the volumes of 12 dopants in Si, Ge, GaAs and diamond by 20% on average, the pressure shifts of 16 levels in Si, Ge, GaAs and InP by 19%, and the traceless dipoles of 6 defects in Si and diamond by 26%, with every clear sign right. Most of those levels' shifts are largely the band's own. No other host was checked, and so no oxide or nitride.", "definitions": "Strain and stress are positive in tension. The conventional cell's a lies along x and its b in the plane of x and y, and tensors are listed as xx, yy, zz, yz, xz and xy. The elastic dipole is minus the formation energy's slope in the strain, with the atoms' chemical potentials fixed. The relaxation volume is that energy's slope in the pressure, where 1 Å³ is 6.24 meV/GPa. It's the crystal's change of volume at a fixed number of sites. An atom's listed neighbours are only its nearest, and may leave out bonds that are over about a tenth longer. A charged defect's values depend on where its electrons go, and have the Fermi level tied to the valence band's top unless they name the conduction band. Where a strain splits either edge, dipoles and slopes take its mean, while the series takes the highest valence state and the lowest conduction one. Under biaxial strain the crystal is a film on the named plane with a free face, and under uniaxial stress a bar along the named direction with free sides, both by linear elasticity. Slopes are for the printed orientation under each equivalent plane or direction. The series takes at each sign the one that lowers the energy most, as if the defect could turn. Each charge is oriented and turned by itself, so the difference of two charges' printed slopes needn't be a level's.", "notes": ["At the charge -2: In the search this pair lay above its separated parts at every Fermi level, so it isn't bound, and would last only while they can't move."], "host_crystal": {"space_group": "Fd-3m", "a_b_c_Å": {"HSE06": [5.439, 5.439, 5.439], "DD-r²SCAN": [5.438, 5.438, 5.438], "r²SCAN": [5.444, 5.444, 5.444]}, "volume_per_atom_Å3": {"HSE06": 20.11, "DD-r²SCAN": 20.1, "r²SCAN": 20.17}, "bulk_modulus_GPa": {"HSE06": 98, "DD-r²SCAN": 99, "r²SCAN": 97}, "elastic_constants_in_HSE06_GPa": {"C11": 169, "C12": 63, "C44": 81}, "band_gap_eV": {"HSE06": 1.14, "DD-r²SCAN": 1.13, "r²SCAN": 0.77}, "gap_under_pressure_meV_per_GPa": {"HSE06": -17.8, "DD-r²SCAN": -17.0, "r²SCAN": -17.7, "G₀W₀": -15.4}, "dipole_to_add_per_unit_charge_for_the_conduction_band_in_HSE06_eV": [-1.7, -1.7, -1.7, 0.0, 0.0, 0.0]}, "states": [{"charge": 0, "net_spin_μB": 0, "structure_in_HSE06": {"point_group_within_0.04_Å": "3m", "in_words": "One In has 3 Si at 2.50 Å, and lies 0.26 Å from a site of Si, which in the perfect crystal has 4 neighbours at a mean 2.35 Å. One Al has 3 Si at 2.39 Å, and lies 0.41 Å from a site of Si, which in the perfect crystal has 4 neighbours at a mean 2.35 Å.", "nearest_atoms_Å": ["Al -0.87 0.87 0.87", "In 0.87 -0.87 -0.87", "Si 0.86 2.04 2.04", "Si -2.04 2.04 -0.86", "Si -2.04 -0.86 2.04", "Si -0.83 -2.17 -2.17", "Si 2.17 0.83 -2.17", "Si 2.17 -2.17 0.83"]}, "Bader_charges_and_volumes_in_HSE06": "In +0.27 e and 25.5 Å³; Al +1.77 e and 9.9 Å³", "elastic_dipole_eV": {"HSE06": [10.7, 10.7, 10.7, -4.7, 4.7, 4.7], "DD-r²SCAN": [10.6, 10.6, 10.6, -4.9, 4.9, 4.9], "r²SCAN": [10.3, 10.3, 10.3, -4.9, 4.9, 4.9]}, "relaxation_volume_Å3": {"HSE06": 17.5, "DD-r²SCAN": 17.1, "r²SCAN": 17.0}, "slopes_of_the_formation_energy": {"meV_per_%_of_biaxial_strain": {"(0 0 1), (0 1 0), (1 0 0)": {"HSE06": -135, "DD-r²SCAN": -134, "r²SCAN": -130}}, "meV_per_%_of_strain_under_uniaxial_stress": {"[1 1 0], [1 0 1], [0 1 -1]": {"HSE06": -113, "DD-r²SCAN": -115, "r²SCAN": -113}, "[1 -1 0], [1 0 -1], [0 1 1]": {"HSE06": -13, "DD-r²SCAN": -11, "r²SCAN": -9}}}}, {"charge": -1, "net_spin_μB": 1, "structure_in_HSE06": {"point_group_within_0.04_Å": "3m", "in_words": "One In has 3 Si at 2.51 Å and 1 Al at 2.71 Å, and lies on a site of Si, which in the perfect crystal has 4 neighbours at a mean 2.35 Å. One Al has 3 Si at 2.40 Å and 1 In at 2.71 Å, and lies 0.23 Å from a site of Si, which in the perfect crystal has 4 neighbours at a mean 2.35 Å. The largest moments, in μB, are 0.26 on In and 0.22 on Al.", "nearest_atoms_Å": ["Al -0.78 0.78 0.78", "In 0.78 -0.78 -0.78", "Si 0.79 2.06 2.06", "Si -2.06 2.06 -0.79", "Si -2.06 -0.79 2.06", "Si -0.79 -2.16 -2.16", "Si 2.16 0.79 -2.16", "Si 2.16 -2.16 0.79"]}, "Bader_charges_and_volumes_in_HSE06": "In +0.05 e and 26.0 Å³; Al +1.74 e and 9.5 Å³", "elastic_dipole_eV": {"HSE06": [10.3, 10.3, 10.3, -2.7, 2.7, 2.7], "DD-r²SCAN": [10.2, 10.2, 10.2, -2.7, 2.7, 2.7], "r²SCAN": [10.0, 10.0, 10.0, -2.7, 2.7, 2.7]}, "relaxation_volume_Å3": {"HSE06": 16.8, "DD-r²SCAN": 16.6, "r²SCAN": 16.5}, "relaxation_volume_with_the_Fermi_level_at_the_conduction_band_Å3": {"HSE06": 19.6, "DD-r²SCAN": 19.3, "r²SCAN": 19.4}, "slopes_of_the_formation_energy": {"meV_per_%_of_biaxial_strain": {"(0 0 1), (0 1 0), (1 0 0)": {"HSE06": -129, "DD-r²SCAN": -129, "r²SCAN": -127}}, "meV_per_%_of_strain_under_uniaxial_stress": {"[1 1 0], [1 0 1], [0 1 -1]": {"HSE06": -89, "DD-r²SCAN": -90, "r²SCAN": -88}, "[1 -1 0], [1 0 -1], [0 1 1]": {"HSE06": -32, "DD-r²SCAN": -31, "r²SCAN": -30}}}}, {"charge": -2, "net_spin_μB": 0, "structure_in_HSE06": {"point_group_within_0.04_Å": "3m", "in_words": "One In has 3 Si at 2.51 Å and 1 Al at 2.54 Å, and lies on a site of Si, which in the perfect crystal has 4 neighbours at a mean 2.35 Å. One Al has 3 Si at 2.39 Å and 1 In at 2.54 Å, and lies 0.18 Å from a site of Si, which in the perfect crystal has 4 neighbours at a mean 2.35 Å.", "nearest_atoms_Å": ["In -0.73 -0.73 0.73", "Al 0.73 0.73 -0.73", "Si -0.76 2.06 -2.06", "Si 2.05 2.06 0.76", "Si 2.06 -0.76 -2.06", "Si -2.19 0.71 2.19", "Si -2.19 -2.18 -0.71", "Si 0.71 -2.19 2.19"]}, "Bader_charges_and_volumes_in_HSE06": "In -0.22 e and 27.1 Å³; Al +1.82 e and 8.4 Å³", "elastic_dipole_eV": {"HSE06": [10.1, 10.1, 10.1, 0.2, 0.2, -0.2], "DD-r²SCAN": [10.1, 10.1, 10.1, 0.2, 0.2, -0.2], "r²SCAN": [9.8, 9.8, 9.8, 0.3, 0.3, -0.3]}, "relaxation_volume_Å3": {"HSE06": 16.5, "DD-r²SCAN": 16.3, "r²SCAN": 16.3}, "relaxation_volume_with_the_Fermi_level_at_the_conduction_band_Å3": {"HSE06": 22.2, "DD-r²SCAN": 21.7, "r²SCAN": 21.9}, "slopes_of_the_formation_energy": {"meV_per_%_of_biaxial_strain": {"(0 0 1), (0 1 0), (1 0 0)": {"HSE06": -127, "DD-r²SCAN": -127, "r²SCAN": -124}}, "meV_per_%_of_strain_under_uniaxial_stress": {"[1 1 0], [1 0 -1], [0 1 -1]": {"HSE06": -57, "DD-r²SCAN": -57, "r²SCAN": -56}, "[1 -1 0], [0 1 1], [1 0 1]": {"HSE06": -62, "DD-r²SCAN": -62, "r²SCAN": -61}}}}], "levels": [{"transition": "(0/-1)", "above_the_valence_band_eV": {"HSE06": 0.64, "DD-r²SCAN": 0.55, "r²SCAN": 0.4}, "growth_of_its_distance_from_the_valence_band_meV_per_GPa": {"HSE06": -5, "DD-r²SCAN": -4, "r²SCAN": -3}, "growth_of_its_distance_from_the_conduction_band_meV_per_GPa": {"HSE06": -13, "DD-r²SCAN": -13, "r²SCAN": -15}}, {"transition": "(-1/-2)", "notes": ["In HSE06 and r²SCAN it lies outside the gap."], "above_the_valence_band_eV": {"HSE06": 1.14, "DD-r²SCAN": 1.12, "r²SCAN": 0.92}, "growth_of_its_distance_from_the_valence_band_meV_per_GPa": {"HSE06": -2, "DD-r²SCAN": -2, "r²SCAN": -2}, "growth_of_its_distance_from_the_conduction_band_meV_per_GPa": {"HSE06": -16, "DD-r²SCAN": -15, "r²SCAN": -16}}], "agreement_of_the_methods": "Each of the defect's volumes and slopes has 3 methods. Of the 17 that aren't close to zero, they agree on every sign, and their range is a median 2% of the largest size. They agree on the order of the charges' volumes.", "series_in_HSE06": {"hydrostatic_pressure": {"volume_change_%": [-1.5, 0.0, 1.5], "pressure_GPa": [1.52, 0.0, -1.42], "band_gap_eV": [1.109, 1.136, 1.162], "charge_0": {"change_in_formation_energy_meV": [161, 0, -160], "mean_distance_from_In_to_its_3_nearest_Si_Å": [2.494, 2.504, 2.513], "mean_distance_from_Al_to_its_3_nearest_Si_Å": [2.377, 2.387, 2.398]}, "charge_-1": {"change_in_formation_energy_meV": [155, 0, -153], "mean_distance_from_In_to_its_3_nearest_Si_Å": [2.499, 2.509, 2.52], "mean_distance_from_Al_to_its_3_nearest_Si_Å": [2.384, 2.395, 2.406]}, "charge_-2": {"change_in_formation_energy_meV": [152, 0, -151], "mean_distance_from_In_to_its_3_nearest_Si_Å": [2.5, 2.511, 2.523], "mean_distance_from_Al_to_its_3_nearest_Si_Å": [2.381, 2.392, 2.404]}, "(0/-1)_above_the_valence_band_eV": [0.637, 0.643, 0.65], "(-1/-2)_above_the_valence_band_eV": [1.137, 1.14, 1.142], "notes": ["At -1.5% and 0, (-1/-2) lies in the conduction band, so the charge -2 isn't stable in the gap there, though the supercell holds it."]}, "biaxial_strain_on_(0 0 1)_unless_another_is_named": {"strain_%": [-2.0, -1.0, 0.0, 1.0, 2.0], "stress_GPa": [-3.92, -1.9, 0.0, 1.8, 3.49], "volume_change_per_unit_strain": 1.26, "band_gap_eV": [0.89, 1.015, 1.136, 0.965, 0.799], "rise_of_the_valence_top_beyond_its_mean_slope_meV": [97, 46, 0, 86, 169], "what_spin–orbit_coupling_would_add_to_that_rise_meV": [0, 0, 0, -14, -16], "charge_0": {"change_in_formation_energy_meV": [196, 118, 0, -148, -317], "mean_distance_from_In_to_its_3_nearest_Si_Å": [2.492, 2.496, 2.504, 2.512, 2.522], "mean_distance_from_Al_to_its_3_nearest_Si_Å": [2.372, 2.379, 2.387, 2.397, 2.406]}, "charge_-1": {"change_in_formation_energy_meV": [132, 76, 0, -221, -450], "mean_distance_from_In_to_its_3_nearest_Si_Å": [2.493, 2.501, 2.509, 2.519, 2.529], "mean_distance_from_Al_to_its_3_nearest_Si_Å": [2.377, 2.386, 2.395, 2.404, 2.414]}, "charge_-2": {"change_in_formation_energy_meV": [50, 33, 0, -301, -602], "mean_distance_from_In_to_its_3_nearest_Si_Å": [2.493, 2.502, 2.511, 2.521, 2.531], "mean_distance_from_Al_to_its_3_nearest_Si_Å": [2.374, 2.383, 2.392, 2.402, 2.412]}, "(0/-1)_above_the_valence_band_eV": [0.578, 0.601, 0.643, 0.57, 0.51], "(-1/-2)_above_the_valence_band_eV": [1.059, 1.097, 1.14, 1.06, 0.988], "notes": ["At -2%, -1%, 0, +1% and +2%, (-1/-2) lies in the conduction band, so the charge -2 isn't stable in the gap there, though the supercell holds it."]}, "uniaxial_stress_along_[1 1 0]_unless_another_is_named": {"strain_%": [-1.0, 0.0, 1.0], "stress_GPa": [-1.76, 0.0, 1.7], "volume_change_per_unit_strain": 0.59, "band_gap_eV": [1.027, 1.136, 1.048], "rise_of_the_valence_top_beyond_its_mean_slope_meV": [74, 0, 40], "what_spin–orbit_coupling_would_add_to_that_rise_meV": [-13, 0, -5], "charge_0": {"direction": ["[1 -1 0]", null, "[1 1 0]"], "change_in_formation_energy_meV": [-3, 0, -112], "mean_distance_from_In_to_its_3_nearest_Si_Å": [2.502, 2.504, 2.509], "mean_distance_from_Al_to_its_3_nearest_Si_Å": [2.385, 2.387, 2.393]}, "charge_-1": {"direction": ["[1 -1 0]", null, "[1 1 0]"], "change_in_formation_energy_meV": [-49, 0, -129], "mean_distance_from_In_to_its_3_nearest_Si_Å": [2.507, 2.509, 2.515], "mean_distance_from_Al_to_its_3_nearest_Si_Å": [2.392, 2.395, 2.401]}, "charge_-2": {"direction": ["[1 1 0]", null, "[1 -1 0]"], "change_in_formation_energy_meV": [-92, 0, -143], "mean_distance_from_In_to_its_3_nearest_Si_Å": [2.508, 2.511, 2.517], "mean_distance_from_Al_to_its_3_nearest_Si_Å": [2.389, 2.392, 2.398]}, "(0/-1)_above_the_valence_band_eV": [0.597, 0.643, 0.626], "(-1/-2)_above_the_valence_band_eV": [1.097, 1.14, 1.127], "notes": ["At -1%, 0 and +1%, (-1/-2) lies in the conduction band, so the charge -2 isn't stable in the gap there, though the supercell holds it."]}}, "run_times": ["HSE06 relaxation and search for lower states of the perfect supercell, in the DFT code (256 atoms): 30 s on one H200.", "HSE06 relaxation and search for lower states, in the DFT code, 3 runs (256 atoms): 38 to 41 s each on one H100.", "HSE06 relaxations and searches for lower states under strain of the perfect supercell, in the DFT code, 2 runs (256 atoms): 59 to 105 s each on one H100.", "HSE06 relaxations and searches for lower states under strain of the perfect supercell, in the DFT code, 2 runs (256 atoms): 61 to 65 s each on one H200.", "HSE06 relaxations and searches for lower states under strain, in the DFT code, 3 runs (256 atoms): 252 to 264 s each on one H100.", "DD-r²SCAN relaxation and search for lower states of the perfect supercell, in the DFT code (256 atoms): 47 s on one H200.", "DD-r²SCAN relaxation and search for lower states, in the DFT code, 3 runs (256 atoms): 53 to 63 s each on one H100.", "r²SCAN relaxation and search for lower states of the perfect supercell, in the DFT code (256 atoms): 158 s on 16 vCPUs (AMD EPYC).", "r²SCAN relaxation and search for lower states, in the DFT code, 3 runs (256 atoms): 157 to 542 s each on 16 vCPUs (AMD EPYC, Intel Xeon)."]}